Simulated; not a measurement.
{"property": "how strain changes a point defect's energies", "host": "zinc-blende BN", "formula": "BN", "defect": "C on a site of B", "symbol": "C_B", "method": "Plane-wave PAW DFT, in a supercell of 256 sites with one k-point away from Γ, Gaussian smearing of 0.01 eV and no symmetry, at 0 K and without vibrations, dispersion or spin–orbit coupling. Each charge starts from its own lowest site, structure and spin, which a search of many sites, rebonded shapes and random moves had found in r²SCAN and HSE06, without strain and with an older build. HSE06 relaxed the atoms to 0.005 eV/Å without strain, and to 0.01 at each strain of the series. DD-r²SCAN and r²SCAN each moved the atoms again, without strain. Each method has its own lattice and elastic constants, and its cutoff's middle is 510 eV in HSE06, 570 eV in DD-r²SCAN and 570 eV in r²SCAN. DD-r²SCAN is a dielectric-dependent global hybrid on r²SCAN, whose 22.4% of exact exchange is the inverse of r²SCAN's optical permittivity. G₀W₀ gives only the slope of the host's gap, on r²SCAN's orbitals and lattice and among 6×6×6 k-points. Each relaxed cell was searched for lower electronic states. A strained one starts from the unstrained structure and magnetic order, so another form may come lower under strain. Dipoles come from the stress less the perfect supercell's, averaged over the defect's own symmetry. Charged formation energies have Kumagai and Oba's correction, with r²SCAN's static permittivity and its slope in the strain. Their dipoles take the band edge's own slope, in place of the program's estimated offset.", "known_error": "Against measurements, and as a share of their mean size, HSE06 missed the volumes of 12 dopants in Si, Ge, GaAs and diamond by 20% on average, the pressure shifts of 16 levels in Si, Ge, GaAs and InP by 19%, and the traceless dipoles of 6 defects in Si and diamond by 26%, with every clear sign right. Most of those levels' shifts are largely the band's own. No other host was checked, and so no oxide or nitride.", "definitions": "Strain and stress are positive in tension. The conventional cell's a lies along x and its b in the plane of x and y, and tensors are listed as xx, yy, zz, yz, xz and xy. The elastic dipole is minus the formation energy's slope in the strain, with the atoms' chemical potentials fixed. The relaxation volume is that energy's slope in the pressure, where 1 Å³ is 6.24 meV/GPa. It's the crystal's change of volume at a fixed number of sites. An atom's listed neighbours are only its nearest, and may leave out bonds that are over about a tenth longer. A charged defect's values depend on where its electrons go, and have the Fermi level tied to the valence band's top unless they name the conduction band. Where a strain splits either edge, dipoles and slopes take its mean, while the series takes the highest valence state and the lowest conduction one. Under biaxial strain the crystal is a film on the named plane with a free face, and under uniaxial stress a bar along the named direction with free sides, both by linear elasticity. Slopes are for the printed orientation under each equivalent plane or direction. The series takes at each sign the one that lowers the energy most, as if the defect could turn. Each charge is oriented and turned by itself, so the difference of two charges' printed slopes needn't be a level's.", "notes": [], "host_crystal": {"space_group": "F-43m", "a_b_c_Å": {"HSE06": [3.596, 3.596, 3.596], "DD-r²SCAN": [3.592, 3.592, 3.592], "r²SCAN": [3.61, 3.61, 3.61]}, "volume_per_atom_Å3": {"HSE06": 5.81, "DD-r²SCAN": 5.79, "r²SCAN": 5.88}, "bulk_modulus_GPa": {"HSE06": 404, "DD-r²SCAN": 411, "r²SCAN": 390}, "elastic_constants_in_HSE06_GPa": {"C11": 841, "C12": 186, "C44": 482}, "band_gap_eV": {"HSE06": 5.8, "DD-r²SCAN": 6.7, "r²SCAN": 5.0}, "gap_under_pressure_meV_per_GPa": {"HSE06": 3.3, "DD-r²SCAN": 3.8, "r²SCAN": 3.3, "G₀W₀": 5.0}, "dipole_to_add_per_unit_charge_for_the_conduction_band_in_HSE06_eV": [1.3, 1.3, 1.3, 0.0, 0.0, 0.0]}, "states": [{"charge": 1, "net_spin_μB": 0, "structure_in_HSE06": {"point_group_within_0.04_Å": "-43m", "in_words": "One C has 4 N at 1.50 Å, and lies on a site of B, which in the perfect crystal has 4 neighbours at a mean 1.56 Å.", "nearest_atoms_Å": ["C 0.00 0.00 0.00", "N -0.86 -0.86 -0.86", "N 0.86 0.86 -0.86", "N 0.86 -0.86 0.86", "N -0.86 0.86 0.86"]}, "Bader_charges_and_volumes_in_HSE06": "C +1.14 e and 3.8 Å³; the perfect host's B +2.24 e and 1.5 Å³; the perfect host's N -2.24 e and 10.1 Å³", "elastic_dipole_eV": {"HSE06": [-3.1, -3.1, -3.1, 0.0, 0.0, 0.0], "DD-r²SCAN": [-3.2, -3.2, -3.2, 0.0, 0.0, 0.0], "r²SCAN": [-2.7, -2.7, -2.7, 0.0, 0.0, 0.0]}, "relaxation_volume_Å3": {"HSE06": -1.2, "DD-r²SCAN": -1.3, "r²SCAN": -1.1}, "relaxation_volume_with_the_Fermi_level_at_the_conduction_band_Å3": {"HSE06": -0.7, "DD-r²SCAN": -0.7, "r²SCAN": -0.6}, "slopes_of_the_formation_energy": {"meV_per_%_of_biaxial_strain": {"(0 0 1), (0 1 0), (1 0 0)": {"HSE06": 49, "DD-r²SCAN": 51, "r²SCAN": 43}}, "meV_per_%_of_strain_under_uniaxial_stress": {"[1 1 0], [1 -1 0], [1 0 -1], [0 1 1], [0 1 -1], [1 0 1]": {"HSE06": 25, "DD-r²SCAN": 26, "r²SCAN": 22}}}}, {"charge": -1, "net_spin_μB": 0, "structure_in_HSE06": {"point_group_within_0.04_Å": "m", "in_words": "One C has 3 N at 1.47 to 1.48 Å and 1 B at 1.60 Å, and lies 0.65 Å from a site of B, which in the perfect crystal has 4 neighbours at a mean 1.56 Å. The host's other largest moves are B by 0.47 Å.", "nearest_atoms_Å": ["C 0.00 0.00 0.00", "N 1.30 -0.48 0.48", "N -0.58 -0.53 -1.25", "N -0.58 1.25 0.53", "B 0.07 -1.13 1.13"]}, "Bader_charges_and_volumes_in_HSE06": "C +0.42 e and 4.9 Å³", "elastic_dipole_eV": {"HSE06": [12.9, 6.6, 6.6, -7.2, -4.8, 4.8], "DD-r²SCAN": [13.4, 6.9, 6.9, -7.4, -4.8, 4.8], "r²SCAN": [13.1, 6.6, 6.6, -7.2, -4.6, 4.6]}, "relaxation_volume_Å3": {"HSE06": 3.4, "DD-r²SCAN": 3.5, "r²SCAN": 3.6}, "relaxation_volume_with_the_Fermi_level_at_the_conduction_band_Å3": {"HSE06": 2.9, "DD-r²SCAN": 2.9, "r²SCAN": 3.1}, "slopes_of_the_formation_energy": {"meV_per_%_of_biaxial_strain": {"(0 0 1), (0 1 0)": {"HSE06": -165, "DD-r²SCAN": -173, "r²SCAN": -169}, "(1 0 0)": {"HSE06": -75, "DD-r²SCAN": -79, "r²SCAN": -77}}, "meV_per_%_of_strain_under_uniaxial_stress": {"[1 1 0], [1 0 -1]": {"HSE06": -131, "DD-r²SCAN": -135, "r²SCAN": -131}, "[1 -1 0], [1 0 1]": {"HSE06": -36, "DD-r²SCAN": -40, "r²SCAN": -39}, "[0 1 1]": {"HSE06": 33, "DD-r²SCAN": 34, "r²SCAN": 33}, "[0 1 -1]": {"HSE06": -109, "DD-r²SCAN": -114, "r²SCAN": -110}}}}], "levels": [{"transition": "(+1/-1)", "above_the_valence_band_eV": {"HSE06": 5.21, "DD-r²SCAN": 5.64, "r²SCAN": 4.53}, "growth_of_its_distance_from_the_valence_band_meV_per_GPa": {"HSE06": 15, "DD-r²SCAN": 15, "r²SCAN": 15}, "growth_of_its_distance_from_the_conduction_band_meV_per_GPa": {"HSE06": -11, "DD-r²SCAN": -11, "r²SCAN": -11}}], "agreement_of_the_methods": "Each of the defect's volumes and slopes has 3 methods. Of the 14 that aren't close to zero, they agree on every sign, and their range is a median 5% of the largest size. They agree on the order of the charges' volumes.", "series_in_HSE06": {"hydrostatic_pressure": {"volume_change_%": [-1.5, 0.0, 1.5], "pressure_GPa": [6.24, 0.0, -5.89], "band_gap_eV": [5.824, 5.805, 5.784], "charge_+1": {"change_in_formation_energy_meV": [-47, 0, 46], "the_same_at_the_conduction_band_meV": [-27, 0, 25], "mean_distance_from_C_to_its_4_nearest_N_Å": [1.49, 1.496, 1.503]}, "charge_-1": {"change_in_formation_energy_meV": [130, 0, -133], "mean_distance_from_C_to_its_3_nearest_N_Å": [1.467, 1.474, 1.481]}, "(+1/-1)_above_the_valence_band_eV": [5.301, 5.213, 5.124]}, "biaxial_strain_on_(0 0 1)_unless_another_is_named": {"strain_%": [-2.0, -1.0, 0.0, 1.0, 2.0], "stress_GPa": [-20.32, -9.8, 0.0, 9.12, 17.6], "volume_change_per_unit_strain": 1.56, "band_gap_eV": [5.566, 5.687, 5.805, 5.522, 5.257], "rise_of_the_valence_top_beyond_its_mean_slope_meV": [110, 52, 0, 95, 186], "what_spin–orbit_coupling_would_add_to_that_rise_meV": [-1, -1, 0, -8, -7], "charge_+1": {"change_in_formation_energy_meV": [11, 3, 0, 142, 278], "the_same_at_the_conduction_band_meV": [-227, -114, 0, -140, -269], "mean_distance_from_C_to_its_4_nearest_N_Å": [1.483, 1.489, 1.496, 1.503, 1.51]}, "charge_-1": {"plane": ["(1 0 0)", "(1 0 0)", null, "(0 0 1)", "(0 0 1)"], "change_in_formation_energy_meV": [32, 22, 0, -264, -530], "mean_distance_from_C_to_its_3_nearest_N_Å": [1.461, 1.467, 1.474, 1.481, 1.488]}, "(+1/-1)_above_the_valence_band_eV": [5.224, 5.223, 5.213, 5.01, 4.809]}, "uniaxial_stress_along_[1 1 0]_unless_another_is_named": {"strain_%": [-1.0, 0.0, 1.0], "stress_GPa": [-9.84, 0.0, 9.25], "volume_change_per_unit_strain": 0.79, "band_gap_eV": [5.718, 5.805, 5.655], "rise_of_the_valence_top_beyond_its_mean_slope_meV": [53, 0, 47], "what_spin–orbit_coupling_would_add_to_that_rise_meV": [-7, 0, -7], "charge_+1": {"change_in_formation_energy_meV": [29, 0, 71], "the_same_at_the_conduction_band_meV": [-58, 0, -79], "mean_distance_from_C_to_its_4_nearest_N_Å": [1.493, 1.496, 1.5]}, "charge_-1": {"direction": ["[0 1 1]", null, "[1 1 0]"], "change_in_formation_energy_meV": [-87, 0, -181], "mean_distance_from_C_to_its_3_nearest_N_Å": [1.468, 1.474, 1.476]}, "(+1/-1)_above_the_valence_band_eV": [5.156, 5.213, 5.087]}}, "run_times": ["HSE06 relaxation and search for lower states of the perfect supercell, in the DFT code (256 atoms): 29 s on one H200.", "HSE06 relaxation and search for lower states, in the DFT code, 2 runs (256 atoms): 32 to 37 s each on one H200.", "HSE06 relaxations and searches for lower states under strain of the perfect supercell, in the DFT code (256 atoms): 44 s on one H100.", "HSE06 relaxations and searches for lower states under strain of the perfect supercell, in the DFT code, 4 runs (256 atoms): 46 to 103 s each on one H200.", "HSE06 relaxations and searches for lower states under strain, in the DFT code (256 atoms): 165 s on one H200.", "HSE06 relaxations and searches for lower states under strain, in the DFT code (256 atoms): 191 s on one H100.", "DD-r²SCAN relaxation and search for lower states of the perfect supercell, in the DFT code (256 atoms): 29 s on one H200.", "DD-r²SCAN relaxation and search for lower states, in the DFT code, 2 runs (256 atoms): 34 to 42 s each on one H200.", "r²SCAN relaxation and search for lower states of the perfect supercell, in the DFT code (256 atoms): 100 s on 8 vCPUs (AMD EPYC).", "r²SCAN relaxation and search for lower states, in the DFT code, 2 runs (256 atoms): 160 to 177 s each on 8 vCPUs (AMD EPYC)."]}